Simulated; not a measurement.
{"property": "how strain changes a point defect's energies", "host": "α-Al2O3", "formula": "Al2O3", "defect": "C on a site of O paired with La on a site of Al", "symbol": "C_O–La_Al", "method": "Plane-wave PAW DFT, in a supercell of 190 sites with one k-point away from Γ, Gaussian smearing of 0.01 eV and no symmetry, at 0 K and without vibrations, dispersion or spin–orbit coupling. Each charge starts from its own lowest site, structure and spin, which a search of many sites, rebonded shapes and random moves had found in r²SCAN and HSE06, without strain and with an older build. HSE06 relaxed the atoms to 0.005 eV/Å without strain, and to 0.01 at each strain of the series. DD-r²SCAN and r²SCAN each moved the atoms again, without strain. Each method has its own lattice and elastic constants, and its cutoff's middle is 510 eV in HSE06, 570 eV in DD-r²SCAN and 570 eV in r²SCAN. DD-r²SCAN is a dielectric-dependent global hybrid on r²SCAN, whose 32.2% of exact exchange is the inverse of r²SCAN's optical permittivity. G₀W₀ gives only the slope of the host's gap, on r²SCAN's orbitals and lattice and among 4×4×4 k-points. Each relaxed cell was searched for lower electronic states, with an open shell's net spin held. A strained one starts from the unstrained structure and magnetic order, so another form may come lower under strain. Dipoles come from the stress less the perfect supercell's, averaged over the defect's own symmetry. Charged formation energies have Kumagai and Oba's correction, with r²SCAN's static permittivity and its slope in the strain. Their dipoles take the band edge's own slope, in place of the program's estimated offset.", "known_error": "Against measurements, and as a share of their mean size, HSE06 missed the volumes of 12 dopants in Si, Ge, GaAs and diamond by 20% on average, the pressure shifts of 16 levels in Si, Ge, GaAs and InP by 19%, and the traceless dipoles of 6 defects in Si and diamond by 26%, with every clear sign right. Most of those levels' shifts are largely the band's own. No other host was checked, and so no oxide or nitride.", "definitions": "Strain and stress are positive in tension. The conventional cell's a lies along x and its b in the plane of x and y, and tensors are listed as xx, yy, zz, yz, xz and xy. The elastic dipole is minus the formation energy's slope in the strain, with the atoms' chemical potentials fixed. The relaxation volume is that energy's slope in the pressure, where 1 Å³ is 6.24 meV/GPa. It's the crystal's change of volume at a fixed number of sites. An atom's listed neighbours are only its nearest, and may leave out bonds that are over about a tenth longer. A charged defect's values depend on where its electrons go, and have the Fermi level tied to the valence band's top unless they name the conduction band. Where a strain splits either edge, dipoles and slopes take its mean, while the series takes the highest valence state and the lowest conduction one. Under biaxial strain the crystal is a film on the named plane with a free face, and under uniaxial stress a bar along the named direction with free sides, both by linear elasticity. Slopes are for the printed orientation under each equivalent plane or direction. The series takes at each sign the one that lowers the energy most, as if the defect could turn. Each charge is oriented and turned by itself, so the difference of two charges' printed slopes needn't be a level's. The values hold only for the printed form and its copies under the host's symmetry. Any form on an unlike site or along an unlike bond wasn't strained, though it can lie close in energy and have slopes of the other sign.", "notes": ["By the search it can also take the charge -2, +2, +4 and +6, at which it wasn't strained.", "All the methods share a supercell and k-point that needn't have the host's symmetry. Where an unpaired electron has nearly equal orbitals to choose from, that can pick one or turn the dipole."], "host_crystal": {"space_group": "R-3c", "a_b_c_Å": {"HSE06": [4.753, 4.753, 12.98], "DD-r²SCAN": [4.719, 4.719, 12.89], "r²SCAN": [4.759, 4.759, 12.996]}, "volume_per_atom_Å3": {"HSE06": 8.46, "DD-r²SCAN": 8.29, "r²SCAN": 8.5}, "bulk_modulus_GPa": {"HSE06": 258, "DD-r²SCAN": 277, "r²SCAN": 255}, "elastic_constants_in_HSE06_GPa": {"C11": 500, "C12": 166, "C13": 121, "C14": 21, "C24": -21, "C33": 503, "C44": 150, "C56": 21, "C66": 167}, "band_gap_eV": {"HSE06": 8.17, "DD-r²SCAN": 10.51, "r²SCAN": 7.15}, "gap_under_pressure_meV_per_GPa": {"HSE06": 51.3, "DD-r²SCAN": 50.2, "r²SCAN": 49.6, "G₀W₀": 56.8}, "dipole_to_add_per_unit_charge_for_the_conduction_band_in_HSE06_eV": [17.6, 17.6, 5.3, 0.0, 0.0, 0.0]}, "states": [{"charge": 0, "net_spin_μB": 0, "structure_in_HSE06": {"point_group_within_0.1_Å": "1", "in_words": "One La has 2 O at 2.18 to 2.20 Å, 1 C at 2.22 Å, 2 O at 2.45 Å, 1 O at 2.62 Å, 2 O at 2.79 to 2.85 Å and 5 Al at 2.87 to 3.10 Å, and lies 0.64 Å from a site of Al, which in the perfect crystal has 6 neighbours at a mean 1.91 Å. One C lies between the sites, with 1 O at 1.64 Å, 3 Al at 1.89 to 1.99 Å and 1 La at 2.22 Å. A site of O, which in the perfect crystal has 4 neighbours at a mean 1.91 Å, is empty, with 1 La at 1.40 Å, 1 Al at 1.98 Å and 2 Al at 2.15 to 2.20 Å from its middle. The host's other largest moves are O by 0.39 Å, O by 0.35 Å and Al by 0.32 Å.", "nearest_atoms_Å": ["C -0.33 0.96 0.08", "La 0.48 -1.09 -0.18", "O -0.34 2.60 0.10", "Al 0.67 1.38 1.64", "Al 0.55 1.43 -1.54", "Al -1.93 0.17 0.97", "O 2.61 -1.46 0.13", "O -0.53 -3.03 0.11", "O -0.96 -1.36 -2.14", "O 1.34 -0.01 -2.21", "O 1.35 -2.63 -2.11", "O -1.02 -1.23 2.17", "O 1.53 -0.06 2.26", "Al -1.83 -2.75 -1.27", "Al 3.13 0.06 0.97"]}, "Bader_charges_and_volumes_in_HSE06": "La +2.01 e and 15.1 Å³; C -1.63 e and 11.5 Å³; the perfect host's Al +2.59 e and 3.1 Å³; the perfect host's O -1.72 e and 12.0 Å³", "elastic_dipole_eV": {"HSE06": [46.0, 29.1, 32.7, -0.6, 3.2, -4.1], "DD-r²SCAN": [49.1, 31.6, 34.5, -0.6, 2.8, -4.0], "r²SCAN": [45.5, 29.8, 32.0, -0.7, 2.7, -3.5]}, "relaxation_volume_Å3": {"HSE06": 22.3, "DD-r²SCAN": 22.1, "r²SCAN": 22.4}, "slopes_of_the_formation_energy": {"meV_per_%_of_biaxial_strain": {"(0 0 1)": {"HSE06": -593, "DD-r²SCAN": -641, "r²SCAN": -602}}, "meV_per_%_of_strain_under_uniaxial_stress": {"[1 0 0]": {"HSE06": -318, "DD-r²SCAN": -340, "r²SCAN": -316}, "[0 1 0]": {"HSE06": -204, "DD-r²SCAN": -218, "r²SCAN": -205}, "[1 1 0]": {"HSE06": -101, "DD-r²SCAN": -120, "r²SCAN": -116}}}}, {"charge": -1, "net_spin_μB": 1, "structure_in_HSE06": {"point_group_within_0.04_Å": "1", "in_words": "One La has 3 O at 2.15 to 2.19 Å, 1 C at 2.32 Å, 2 O at 2.44 to 2.46 Å, 4 Al at 2.94 to 3.02 Å and 1 O at 2.99 Å, and lies 0.38 Å from a site of Al, which in the perfect crystal has 6 neighbours at a mean 1.91 Å. One C has 3 Al at 1.89 to 1.96 Å and 1 La at 2.32 Å, and lies 0.16 Å from a site of O, which in the perfect crystal has 4 neighbours at a mean 1.91 Å. The host's other largest moves are O by 0.51 Å, O by 0.45 Å and O by 0.42 Å. The largest moments, in μB, are 0.56 on C and 0.15 on La.", "nearest_atoms_Å": ["C -0.34 -0.65 0.90", "La 0.34 0.65 -0.90", "Al -2.08 -0.64 1.63", "Al 0.39 -2.16 -0.01", "Al 0.30 0.76 2.09", "O 1.32 -1.18 -1.45", "O -1.76 0.85 -1.39", "O 1.47 2.46 -1.38", "O 1.96 0.87 0.92", "O -0.51 2.11 0.90", "O -0.57 -0.62 -3.44", "Al -2.12 2.13 0.01", "Al 2.78 2.18 0.01"]}, "Bader_charges_and_volumes_in_HSE06": "La +2.01 e and 15.0 Å³; C -2.16 e and 14.9 Å³", "elastic_dipole_eV": {"HSE06": [49.0, 48.6, 23.5, 3.7, -1.1, -2.1], "DD-r²SCAN": [52.4, 52.2, 25.1, 4.1, -1.2, -2.2], "r²SCAN": [49.1, 48.7, 23.2, 3.8, -1.0, -2.2]}, "relaxation_volume_Å3": {"HSE06": 24.7, "DD-r²SCAN": 24.7, "r²SCAN": 25.0}, "relaxation_volume_with_the_Fermi_level_at_the_conduction_band_Å3": {"HSE06": 16.5, "DD-r²SCAN": 16.6, "r²SCAN": 17.0}, "slopes_of_the_formation_energy": {"meV_per_%_of_biaxial_strain": {"(0 0 1)": {"HSE06": -863, "DD-r²SCAN": -925, "r²SCAN": -868}}, "meV_per_%_of_strain_under_uniaxial_stress": {"[1 0 0]": {"HSE06": -298, "DD-r²SCAN": -321, "r²SCAN": -302}, "[0 1 0]": {"HSE06": -327, "DD-r²SCAN": -352, "r²SCAN": -332}, "[1 1 0]": {"HSE06": -282, "DD-r²SCAN": -307, "r²SCAN": -286}}}}], "levels": [{"transition": "(0/-1)", "notes": ["These charges' lowest forms are different centres, on unlike sites, along unlike axes or with their parts exchanged. So this level and its shifts hold only if the defect can move from one to the other."], "above_the_valence_band_eV": {"HSE06": 4.48, "DD-r²SCAN": 5.43, "r²SCAN": 3.56}, "growth_of_its_distance_from_the_valence_band_meV_per_GPa": {"HSE06": 15, "DD-r²SCAN": 16, "r²SCAN": 16}, "growth_of_its_distance_from_the_conduction_band_meV_per_GPa": {"HSE06": 36, "DD-r²SCAN": 34, "r²SCAN": 34}}], "agreement_of_the_methods": "Each of the defect's volumes and slopes has 3 methods. Of the 13 that aren't close to zero, they agree on every sign, and their range is a median 7% of the largest size. They agree on the order of the charges' volumes.", "series_in_HSE06": {"hydrostatic_pressure": {"volume_change_%": [-1.5, 0.0, 1.5], "pressure_GPa": [3.99, 0.0, -3.74], "band_gap_eV": [8.369, 8.17, 7.973], "charge_0": {"change_in_formation_energy_meV": [541, 0, -533], "mean_distance_from_La_to_its_2_nearest_O_Å": [2.182, 2.193, 2.204], "mean_distance_from_C_to_its_1_nearest_O_Å": [1.643, 1.638, 1.632]}, "charge_-1": {"change_in_formation_energy_meV": [604, 0, -592], "mean_distance_from_La_to_its_3_nearest_O_Å": [2.16, 2.17, 2.179], "mean_distance_from_C_to_its_3_nearest_Al_Å": [1.909, 1.918, 1.927]}, "(0/-1)_between_different_centres_above_the_valence_band_eV": [4.54, 4.477, 4.418]}, "biaxial_strain_on_(0 0 1)": {"strain_%": [-2.0, -1.0, 0.0, 1.0, 2.0], "stress_GPa": [-13.01, -6.29, 0.0, 5.88, 11.37], "volume_change_per_unit_strain": 1.52, "band_gap_eV": [8.594, 8.408, 8.17, 7.843, 7.519], "rise_of_the_valence_top_beyond_its_mean_slope_meV": [222, 88, 0, -2, -6], "charge_0": {"change_in_formation_energy_meV": [1224, 602, 0, -584, -1152], "mean_distance_from_La_to_its_2_nearest_O_Å": [2.165, 2.179, 2.193, 2.207, 2.222], "mean_distance_from_C_to_its_1_nearest_O_Å": [1.61, 1.624, 1.638, 1.651, 1.661]}, "charge_-1": {"change_in_formation_energy_meV": [1546, 786, 0, -851, -1680], "mean_distance_from_La_to_its_3_nearest_O_Å": [2.147, 2.158, 2.17, 2.182, 2.194], "mean_distance_from_C_to_its_3_nearest_Al_Å": [1.9, 1.909, 1.918, 1.927, 1.936]}, "(0/-1)_between_different_centres_above_the_valence_band_eV": [4.8, 4.661, 4.477, 4.21, 3.949]}, "uniaxial_stress_along_[1 0 0]_unless_another_is_named": {"strain_%": [-1.0, 0.0, 1.0], "stress_GPa": [-4.3, 0.0, 4.23], "volume_change_per_unit_strain": 0.53, "band_gap_eV": [8.242, 8.17, 8.053], "rise_of_the_valence_top_beyond_its_mean_slope_meV": [40, 0, 0], "charge_0": {"direction": ["[1 1 0]", null, "[1 0 0]"], "change_in_formation_energy_meV": [96, 0, -319], "mean_distance_from_La_to_its_2_nearest_O_Å": [2.189, 2.193, 2.198], "mean_distance_from_C_to_its_1_nearest_O_Å": [1.613, 1.638, 1.629]}, "charge_-1": {"direction": ["[1 1 0]", null, "[0 1 0]"], "change_in_formation_energy_meV": [241, 0, -327], "mean_distance_from_La_to_its_3_nearest_O_Å": [2.167, 2.17, 2.175], "mean_distance_from_C_to_its_3_nearest_Al_Å": [1.916, 1.918, 1.924]}, "(0/-1)_between_different_centres_above_the_valence_band_eV": [4.623, 4.477, 4.469]}}, "run_times": ["HSE06 relaxation and search for lower states of the perfect supercell, in the DFT code (190 atoms): 35 s on one H200.", "HSE06 relaxation and search for lower states, in the DFT code, 2 runs (190 atoms): 28 to 35 s each on one H100.", "HSE06 relaxations and searches for lower states under strain of the perfect supercell, in the DFT code (190 atoms): 43 s on one H100.", "HSE06 relaxations and searches for lower states under strain of the perfect supercell, in the DFT code, 4 runs (190 atoms): 38 to 74 s each on one H200.", "HSE06 relaxations and searches for lower states under strain, in the DFT code, 2 runs (190 atoms): 161 to 192 s each on one H100.", "DD-r²SCAN relaxation and search for lower states of the perfect supercell, in the DFT code (190 atoms): 36 s on one H200.", "DD-r²SCAN relaxation and search for lower states, in the DFT code, 2 runs (190 atoms): 37 to 38 s each on one H100.", "r²SCAN relaxation and search for lower states of the perfect supercell, in the DFT code (190 atoms): 118 s on 8 vCPUs (AMD EPYC).", "r²SCAN relaxation and search for lower states, in the DFT code, 2 runs (190 atoms): 224 to 290 s each on 8 vCPUs (AMD EPYC 9755)."]}